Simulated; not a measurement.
{"formula": "Lu6Si4O17", "space_group": "P2/c", "property": "elastic stiffness", "method": {"name": "r²SCAN, from the stresses under strains of about 1% with the atoms relaxed, at 0 K", "program": "dft", "known_error": "In our tests of r²SCAN on semiconductors and insulators without moments, the bulk modulus was typically 6% from the measured one (167 crystals), and the shear modulus 4%, mostly too high (57)."}, "notes": ["The constants are the independent ones, in Voigt's notation, with x along a and y in the plane of a and b.", "The first three moduli are a polycrystal's, as Hill's means of Reuss's and Voigt's bounds, and they give the sound speeds and the Debye temperature. The hydrostatic bulk modulus is a single crystal's, in the limit of zero pressure. The minimum conductivity is Cahill's estimate of what vibrations alone would carry in the same solid fully disordered, at high temperature, and isn't the crystal's.", "An elastically stable crystal can still have unstable vibrations.", "The remaining notes are on the crystal's structure and ground state.", "The gap in r²SCAN is typically 20 to 30% too narrow, by our tests."], "values": {"bulk_modulus_GPa": 132, "shear_modulus_GPa": 63.3, "young_modulus_GPa": 164, "poisson_ratio": 0.29, "elastically_stable": true, "elastic_constants_GPa": {"C11": 230, "C12": 94.6, "C13": 114, "C22": 265, "C23": 62.6, "C33": 175, "C44": 49.1, "C55": 94.1, "C66": 58.8, "C15": -7.1, "C25": -7.5, "C35": 2.9, "C46": 9.3}, "density_g_per_cm3": 6.94, "hydrostatic_bulk_modulus_GPa": 130, "bulk_modulus_bounds_GPa": [130, 135], "shear_modulus_bounds_GPa": [59.5, 67.0], "universal_anisotropy_index": 0.67, "bulk_over_shear_modulus": 2.09, "young_moduli_along_x_y_z_GPa": [143, 224, 117], "linear_compressibilities_along_x_y_z_per_TPa": [1.44, 2.33, 3.93], "longitudinal_sound_speed_km_per_s": 5.59, "transverse_sound_speed_km_per_s": 3.02, "mean_sound_speed_km_per_s": 3.37, "debye_temperature_K": 430, "minimum_lattice_thermal_conductivity_W_per_m_K": 1.2}, "structure": {"cell": {"a": 10.612, "b": 6.734, "c": 10.361, "beta": 112.04}, "sites": [["Lu", "4g", 0.0745, 0.1557, 0.4277], ["Lu", "4g", 0.3264, 0.4013, 0.6989], ["Lu", "4g", 0.4531, 0.2526, 0.0339], ["Si", "4g", 0.1139, 0.3664, 0.8952], ["Si", "4g", 0.2773, 0.0793, 0.2356], ["O", "2e", 0, 0.5466, 0.25], ["O", "4g", 0.0565, 0.1696, 0.9455], ["O", "4g", 0.1335, 0.1427, 0.2477], ["O", "4g", 0.1432, 0.4524, 0.5066], ["O", "4g", 0.2531, 0.3296, 0.8692], ["O", "4g", 0.2565, 0.0983, 0.6227], ["O", "4g", 0.3478, 0.2709, 0.1909], ["O", "4g", 0.3902, 0.0186, 0.3875], ["O", "4g", 0.4813, 0.4162, 0.61]], "relaxed_in": "r²SCAN", "starting_structure": "a guess, made by putting other elements into another crystal's structure, and relaxing or resizing it with learned potentials"}, "ground_state": {"method": "r²SCAN", "program": "dft", "energy_above_hull_meV_per_atom": 2, "magnetic_order": "none"}, "run_times": {"this_property": ["r²SCAN relaxation in a fixed cell for the elastic constants, 9 runs (54 atoms, 32 k-points): from 30 s to 1.8 min (both of those: 5 steps) on 16 vCPUs (AMD EPYC), summing to 8.3 min."]}}